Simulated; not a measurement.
{"film": "amorphous In–Hf–Zn oxide (In:Hf:Zn = 3:1:2)", "defect": "an oxygen vacancy", "series": "Oxygen vacancies in amorphous In–Hf–Zn oxide (In:Hf:Zn = 3:1:2), from site to site", "method": "Plane-wave PAW DFT in our DFT code, at the one k-point (¼, ¼, ¼) and at the film's own fixed lattice. r²SCAN found the structures, with the middle of a smooth cutoff at 330 eV in the searches and then at 540 eV. HSE06, DD-PBE0 and HISS are single points at those structures, at 510 eV. DD-PBE0 has 1/ε∞ = 0.251 of exact exchange, by the film's calculated ε∞, and HISS is a double range-separated hybrid. An even number of electrons was relaxed without spin, and then tested for a lower magnetic state in r²SCAN, but in the hybrids only at saddles with a narrow gap. \"HSE06, relaxed\" is no single point, but has each structure converged again in HSE06. At each charge DFT relaxed starting structures about the site, and for a full shell that stayed there a learned potential proposed more. The lowest form at the site was taken, which needn't be the lowest in the cell. Where hops were searched, it then settled, step by step, into any lower minimum that it reaches with its electrons kept, either over less than 0.2 eV or, if that minimum is no hop away, by a way no higher than its lowest hop. Values are for the settled form unless they say otherwise. A vacancy lies at that O site of the perfect film which is left over when all O are matched to those by the least movement, so it can move while trapped electrons stay on some of the same metals. An ionised one often settles at another site, and its main level then includes that move. Annealing, which wasn't done, would let an ionised one find lower sites and the glass close up further about it, and so raise its levels. Where no other start held two electrons, some moved metals or an O by 1 to 3 Å to make room for them, and how fast such a form arises is unknown. A hop moves an O or H by over 1.5 Å to another site, or changes what an H is bonded to. It keeps any trapped electrons at every minimum and saddle on its way, and in r²SCAN has a barrier back of at least 0.15 eV. Its barrier is r²SCAN's highest saddle over the start, with no zero-point energy or correction for images. Where it has several, those within 0.1 eV of that one were tested too, and some lower ones, as where its prefactor is large. Its rate adds the waiting time over any of them that lengthens the wait by a quarter or more in some method. An untested one may still be the slowest. A rate is along that one way, and counts no time in any minimum but the start. A hop's end may fall further. A single hop may be undone, so these aren't the activation energies of diffusion. Climbing-image nudged elastic bands (NEBs) ran towards the likeliest neighbouring minima. A saddle was sought at each hump, and any that converged was relaxed down both sides, until saddles, or NEBs with no hump, joined the two ends, or a few rounds had run. The lowest hops found are given, with each sort of end in turn. Rates are from harmonic transition-state theory with quantum modes and no thermal expansion, times Skodje and Truhlar's tunnelling factor for a parabolic barrier. A prefactor is one saddle's rate divided by exp(−barrier/kT), so it includes the zero-point energy, which the barrier leaves out. Every method's rate has r²SCAN's prefactor, in which any other mode within 15 cm⁻¹ of zero counts as 15. The modes are the whole cell's, at the lower cutoff. Structures and charges are r²SCAN's. A metal counts as bonded to O and to H within 2.65 and 2.45 Å for In, 2.75 and 2.45 Å for Hf and 2.5 and 2.25 Å for Zn. A bond to O is broken or made if it passes that by 0.15 Å on both sides. Coordinates are in Å from the O, the vacant site, the H or the middle of two H.", "film's_making": "The film is modelled by 6 cubic and periodic cells of 145 atoms, with no surface and no hydrogen of their own. They're fully oxidised (In at +3, Hf at +4, Zn at +2), so no cation dopes them, and they have no carriers. A learned potential cooled each from a melt, at 30 K/ps from 1,900 to 700 K, at no pressure. Its cations began mixed at random, and cells so small can't show whether they would separate. 1 more of this film's cells was dropped for beginning to crystallise. r²SCAN relaxed the cells to zero pressure, though a cube keeps a shear stress, mostly of 1 to 2 GPa, and aged them: it put a vacancy (neutral, and +2) or a proton at each O, or a hydride beside each metal atom, relaxed, undid that and relaxed again, and kept forms that were over 0.04 eV lower with no O–O or metal–metal bond. A wider search can still find lower ones. A sputtered or ALD film isn't made so, and its structure may differ.", "known_errors": "A random sample of defects was repeated, across some tens of amorphous oxides of In or Sn with various other cations. At the same structures, 55 r²SCAN barriers differed in VASP by 0.04 eV (root mean square; 5% of their mean). Against the RPA at the same structures, 227 barriers differed by 14% of their mean in r²SCAN, 8% in HSE06, 7% in DD-PBE0 and 18% in HISS (root mean squares). On average r²SCAN's were 7% lower, and HISS's 7% higher. The following tests are of the same methods in amorphous In–Ga–Zn oxides, and not in this film. At 34 sites r²SCAN's search was repeated with twice the effort and another seed. Of their 50 lowest barriers, 37 stayed within 0.05 eV. The rest moved by a median of 24%, and three several-fold, mostly as the defect began in another form. At the full cutoff and with opposite finite differences, 12 hops' r²SCAN prefactors moved by 0.08 of a decade (root mean square; 20%), but the harmonic approximation itself wasn't tested. Converged again in cells eight times as large, in r²SCAN at the lower cutoff, 61 barriers moved by 0.10 eV (root mean square; 12% of their mean), and most where the defect rearranges the film widely. Nine more had saddles whose filled level lay over r²SCAN's conduction edge or within 0.3 eV of it, and at least four of those ionised. Even with their electrons kept at the defect, the nine fell by 25% on average (17% in HSE06 at those structures), and two by over 75%. ", "lab_check": "Nothing that this method gives for defects in this film has been checked against measurements. Against six measured amorphous oxides with Sn or Mg, HSE06's gaps were on average 31% too narrow, and HISS's and DD-PBE0's 12 and 15% off (root mean squares). What follows is of the same method in oxides of In, Ga and Zn alone. We found no measured barrier or rate that is known to be this defect's, so these values are unchecked. Models of films' anneals and transistors' drift that were built on like calculations have missed their tests against measurements.", "cell": {"atoms": "In30 Hf10 Zn20 O85", "side_Å": 12.23, "film's_density_g/cm³": 7.16}, "site": "cell 6, site 61 (Hf2Zn2), an O that was chosen at random, apart from its cell's others", "charges": [{"charge": "+2", "start": {"vacant_O_site_in_the_perfect_film,_which_isn't_the_chosen_one": {"its_metals_(and_how_many_O_each_has)": "Zn at 1.96 Å (5 O), Hf at 2.05 Å (6 O), In at 2.24 Å (6 O), Hf at 2.31 Å (7 O)", "Bader_charge_e": -1.34, "electron's_potential_energy_over_the_mean_at_O_eV": 0.31}}, "search": "20 relaxations at neighbouring places, 56 NEBs and 56 saddles", "hops": [{"hop": "the vacancy moves", "saddles_on_the_way": 2, "film's_change": {"furthest_move": "O by 2.47 Å", "move_over_0.5_Å": "3 O and 1 Zn", "bonds_broken": "1 In–O and 2 Hf–O", "bonds_made": "2 In–O, 3 Hf–O and 4 Zn–O"}, "saddle": {"its_unstable_mode_moves_most": "O", "moving_O's_metals": "Zn at 1.85 Å (4 O), Hf at 1.99 Å (6 O), In at 2.24 Å (6 O)", "atoms_within_3.5_Å_of_the_moving_O_xyz": "O 0.00 0.00 0.00; Zn 1.25 1.31 0.34; Hf -1.94 -0.06 -0.45; In 1.03 -1.72 -1.00; O -1.02 -2.19 -0.66; O 2.49 0.22 1.43; O -1.46 0.41 -2.55; O -1.38 1.60 2.08; Hf -1.26 -0.29 2.81; O -2.79 -0.47 1.38; O 2.93 -0.78 -0.98; O -2.61 1.94 -0.37; O 1.39 -2.90 0.79; O 0.71 3.26 0.86; O 2.21 2.47 -0.98; O 0.69 -1.33 -3.13", "imaginary_wavenumber_cm⁻¹": 33}, "end": {"metals_about_the_emptied_site": "InHfZn"}, "end_over_the_start_eV": {"r²SCAN": -1.04, "HSE06": -1.0, "DD-PBE0": -1.0, "HISS": -0.97, "HSE06, relaxed": -0.99}, "barrier_eV": {"r²SCAN": 0.53, "HSE06": 0.63, "DD-PBE0": 0.63, "HISS": 0.77, "HSE06, relaxed": 0.63}, "barrier's_range_across_methods": {"eV": 0.24, "percent_of_their_mean": 37}, "repeats": [{"method": "Exact exchange with RPA correlation in our DFT code, on r²SCAN's orbitals, with a screening cutoff of 200 eV and at the same k-point and structures. The program warns of so coarse a mesh, but in one InGaZnO₄ cell a 2×2×2 one moved a level and two barriers by under 0.01 eV (about 1% of a barrier).", "barrier_eV": 0.69}], "zero-point_change_eV": -0.02, "rates": {"100 °C": {"prefactor_THz": 7.6, "log10_of_the_rate_per_second": {"r²SCAN": 5.8, "HSE06": 4.4, "DD-PBE0": 4.3, "HISS": 2.5, "HSE06, relaxed": 4.4}, "range_in_decades": 3.2}, "250 °C": {"prefactor_THz": 7.2, "log10_of_the_rate_per_second": {"r²SCAN": 7.8, "HSE06": 6.8, "DD-PBE0": 6.7, "HISS": 5.5, "HSE06, relaxed": 6.8}, "range_in_decades": 2.3}, "400 °C": {"prefactor_THz": 7.1, "log10_of_the_rate_per_second": {"r²SCAN": 8.9, "HSE06": 8.1, "DD-PBE0": 8.1, "HISS": 7.1, "HSE06, relaxed": 8.2}, "range_in_decades": 1.8}}}, {"hop": "the vacancy moves", "saddles_on_the_way": 5, "at_the_highest": "a rearrangement on the way", "film's_change": {"furthest_move": "O by 2.26 Å", "move_over_0.5_Å": "6 O, 1 Hf, 2 In and 1 Zn", "bonds_broken": "3 In–O, 2 Hf–O and 3 Zn–O", "bonds_made": "4 In–O, 4 Hf–O and 4 Zn–O"}, "saddle": {"its_unstable_mode_moves_most": "O", "moving_O's_metals": "Zn at 1.88 Å (5 O), Zn at 1.88 Å (4 O), Zn at 1.94 Å (4 O)", "atoms_within_3.5_Å_of_the_moving_O_xyz": "O 0.00 0.00 0.00; Zn -1.52 0.90 -0.63; Zn -0.09 -0.49 1.82; Zn 1.71 -0.49 -0.78; Zn 1.15 2.22 -0.39; O 1.19 -2.36 -0.36; O -0.21 2.24 -1.87; In -1.05 -2.79 0.07; O 2.06 1.13 -1.88; O 0.98 2.50 1.52; O -1.05 0.80 2.81; O -1.62 -1.89 1.89; O -2.50 -0.01 -2.06; O -1.87 2.66 0.27; O 1.52 -1.23 2.64; O 3.24 -0.25 0.47; Zn -0.90 2.57 1.96; O -3.34 0.31 0.58", "imaginary_wavenumber_cm⁻¹": 119}, "end": {"metals_about_the_emptied_site": "Hf2Zn"}, "end_over_the_start_eV": {"r²SCAN": 0.63, "HSE06": 0.64, "DD-PBE0": 0.65, "HISS": 0.73}, "barrier_eV": {"r²SCAN": 0.82, "HSE06": 0.82, "DD-PBE0": 0.83, "HISS": 0.86, "HSE06, relaxed": 0.81}, "barrier's_range_across_methods": {"eV": 0.06, "percent_of_their_mean": 7}, "zero-point_change_eV": 0.05, "other_saddles_that_slow_it": [{"over_r²SCAN's_highest_eV": {"r²SCAN": -0.02, "HSE06": -0.03, "DD-PBE0": -0.03, "HISS": -0.02}, "imaginary_wavenumber_cm⁻¹": 47, "zero-point_change_eV": 0.04, "prefactor_THz": {"100 °C": 2.1, "250 °C": 2.7, "400 °C": 3.1}}, {"over_r²SCAN's_highest_eV": {"r²SCAN": -0.08, "HSE06": -0.03, "DD-PBE0": -0.03, "HISS": 0.05}, "imaginary_wavenumber_cm⁻¹": 80, "zero-point_change_eV": 0.02, "prefactor_THz": {"100 °C": 2.2, "250 °C": 2.6, "400 °C": 2.8}}], "rates": {"100 °C": {"prefactor_THz": 0.74, "log10_of_the_rate_per_second": {"r²SCAN": 0.8, "HSE06": 0.7, "DD-PBE0": 0.6, "HISS": -0.2, "HSE06, relaxed": 0.9}, "range_in_decades": 1.1}, "250 °C": {"prefactor_THz": 1.0, "log10_of_the_rate_per_second": {"r²SCAN": 4.0, "HSE06": 4.0, "DD-PBE0": 3.9, "HISS": 3.3, "HSE06, relaxed": 4.1}, "range_in_decades": 0.8}, "400 °C": {"prefactor_THz": 1.2, "log10_of_the_rate_per_second": {"r²SCAN": 5.8, "HSE06": 5.8, "DD-PBE0": 5.7, "HISS": 5.3, "HSE06, relaxed": 5.9}, "range_in_decades": 0.6}}, "notes": ["At the end, relaxing in HSE06 led to another structure, with a move of 0.5 Å, so that has no value.", "Its rates count the other saddles given too, while the barrier and the prefactor beside them are those of r²SCAN's highest alone. A height over it is from single points at both saddles, as the search left them, with spin tested only at a narrow gap. Relaxed HSE06 takes HSE06's."]}, {"hop": "the vacancy moves", "saddles_on_the_way": 2, "film's_change": {"furthest_move": "O by 1.94 Å", "move_over_0.5_Å": "4 O", "bonds_broken": "1 In–O, 1 Hf–O and 4 Zn–O", "bonds_made": "2 In–O, 2 Hf–O and 3 Zn–O"}, "saddle": {"its_unstable_mode_moves_most": "O", "moving_O's_metals": "Zn at 1.96 Å (4 O), Zn at 1.96 Å (4 O), In at 2.06 Å (5 O), Hf at 2.73 Å (6 O)", "atoms_within_3.5_Å_of_the_moving_O_xyz": "O 0.00 0.00 0.00; Zn 1.24 1.40 -0.57; Zn -0.56 1.12 1.51; In -0.95 -1.82 0.12; O -1.33 -1.25 -1.88; Zn 1.95 -1.70 -0.57; O 0.44 1.15 -2.37; Hf -1.56 0.83 -2.08; O 0.15 2.75 0.36; O 0.81 0.38 2.69; O -2.26 0.69 2.26; O 0.63 -3.16 -0.60; O -0.52 -2.61 2.09; Zn 2.61 -0.14 2.17; O -2.91 -1.61 0.82; O 2.57 -0.82 -2.13; O 3.09 1.48 -0.36; O -3.27 0.77 -0.96", "imaginary_wavenumber_cm⁻¹": 157}, "end": {"metals_about_the_emptied_site": "InZn3"}, "end_over_the_start_eV": {"r²SCAN": 0.49, "HSE06": 0.58, "DD-PBE0": 0.58, "HISS": 0.71, "HSE06, relaxed": 0.57}, "barrier_eV": {"r²SCAN": 0.87, "HSE06": 0.92, "DD-PBE0": 0.92, "HISS": 1.02, "HSE06, relaxed": 0.92}, "barrier's_range_across_methods": {"eV": 0.15, "percent_of_their_mean": 16}, "zero-point_change_eV": -0.01, "rates": {"100 °C": {"prefactor_THz": 36.0, "log10_of_the_rate_per_second": {"r²SCAN": 1.8, "HSE06": 1.2, "DD-PBE0": 1.2, "HISS": -0.2, "HSE06, relaxed": 1.2}, "range_in_decades": 2.0}, "250 °C": {"prefactor_THz": 37.0, "log10_of_the_rate_per_second": {"r²SCAN": 5.2, "HSE06": 4.8, "DD-PBE0": 4.7, "HISS": 3.8, "HSE06, relaxed": 4.7}, "range_in_decades": 1.4}, "400 °C": {"prefactor_THz": 38.0, "log10_of_the_rate_per_second": {"r²SCAN": 7.0, "HSE06": 6.7, "DD-PBE0": 6.7, "HISS": 5.9, "HSE06, relaxed": 6.7}, "range_in_decades": 1.1}}}]}, {"charge": "0", "start": {"vacant_O_site_in_the_perfect_film": {"its_metals_(and_how_many_O_each_has)": "Zn at 1.96 Å (4 O), Hf at 2.07 Å (6 O), Zn at 2.11 Å (5 O), Hf at 2.22 Å (7 O)", "Bader_charge_e": -1.32, "electron's_potential_energy_over_the_mean_at_O_eV": -0.1}, "trapped_electrons": {"of_the_highest_filled_level": "In with 4 O has 27% (and gains 0.88 e), Hf with 5 O has 8% (and gains 0.16 e), In with 5 O has 5% (and gains 0.13 e)", "closest_of_those_metals": "In–Hf at 3.19 Å, against 3.62 in the perfect film"}}, "search": "15 relaxations at neighbouring places, 11 NEBs and 20 saddles", "ionising": "It can give electrons to the conduction band. In r²SCAN the lowest such way found has its top 0.03 eV over the start. That is only an upper bound, and has no rate, since the band lies well over its true edge at this k-point.", "hops": "None with a converged saddle and its electrons trapped all the way was found within about 3.5 eV, which doesn't show that there is none.", "notes": ["The search went on past any minimum in which its electrons stayed on the same two metals, or in the same lone pair of a Sn, Sb or Ge, and counted that as its own site."]}], "note_on_the_runs": "A run of rough relaxations has up to four, with the time of all and the steps of the longest.", "run_times": ["rough r²SCAN relaxations of a search, in our DFT code, 11 runs (144 atoms): 252 to 1,112 s each on 4 vCPUs (AMD EPYC, Intel Xeon).", "rough r²SCAN bands, with their saddles and descents, in our DFT code, 67 runs (144 atoms): 95 to 4,336 s each on 4 vCPUs (AMD EPYC, Intel Xeon).", "r²SCAN saddle search and single point, in our DFT code, 4 runs (144 atoms): 217 to 416 s each on 8 vCPUs (AMD EPYC, Intel Xeon).", "single points in HSE06, DD-PBE0, HISS, with the search for lower states, in our DFT code, 6 runs (144 atoms): 43 to 48 s each on one H100.", "HSE06 saddle search and single point, in our DFT code, 3 runs (144 atoms): 26 to 61 s each on one H100.", "r²SCAN relaxation and single point, in our DFT code, 3 runs (144 atoms): 179 to 304 s each on 8 vCPUs (AMD EPYC, Intel Xeon).", "HSE06 relaxation and single point, in our DFT code, 3 runs (144 atoms): 22 to 26 s each on one H100.", "the whole cell's rough r²SCAN force constants, by finite differences, in our DFT code, 7 runs (144 atoms): 137 to 190 s each on one H100.", "single point with r²SCAN, then the RPA, in our DFT code, 2 runs (144 atoms): 74 to 84 s each on one H100.", "single points in r²SCAN, HSE06, DD-PBE0, HISS, with the search for lower states, in our DFT code, 4 runs (144 atoms): 44 s each on one H100."]}